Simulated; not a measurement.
{"formula": "FrNa2NbS4", "space_group": "I-42m", "property": "effective masses", "method": {"name": "r²SCAN+rVV10 without spin–orbit coupling or phonons, as the bare bands' conductivity masses, averaged over each edge's carriers at 300 K", "program": "The DFT code and BoltzTraP2 26.3.1", "known_error": "In our tests against HSE06 with spin–orbit coupling, r²SCAN's mean masses were 8% off for the electrons of 12 semiconductors and 13% off for the holes of nine, which were mostly too light."}, "notes": ["A carrier's mass is the harmonic mean over directions.", "The distance to the next band is the least at one k-point, among the states within 0.1 eV of the edge.", "Spin–orbit coupling on its heavy atoms can change the masses markedly.", "Coordinates of k are in the reciprocal axes of the conventional cell.", "The remaining notes are on the crystal's structure and ground state.", "Nearly all the compounds of Fr from which the hull is built are copies of like elements' compounds, so a missing competing phase is likelier than usual.", "The gap in r²SCAN+rVV10 is typically 20 to 30% too narrow, by our tests."], "structure": {"cell": {"a": 7.249, "c": 9.002}, "sites": [["Fr", "2a", 0, 0, 0], ["Na", "4d", 0, 0.5, 0.25], ["Nb", "2b", 0, 0, 0.5], ["S", "8i", 0.1813, 0.1813, 0.3527]], "relaxed_in": "r²SCAN+rVV10", "starting_structure": "a guess, made by putting other elements into another crystal's structure, with its cell estimated from like compounds, by learned potentials and a fit to DFT's volumes"}, "values": {"electron_mass_mₑ": 1.2, "electron_masses_by_direction_mₑ": {"in the ab plane": 1.3, "along c": 0.97}, "electron_density_of_states_mass_mₑ": 1.1, "effective_density_of_conduction_states_at_300_K_per_cm3": 3e+19, "conduction_bottom_at": "zone-boundary point k = (0, 0, 1)", "distance_to_the_next_conduction_band_eV": 0.21, "hole_mass_mₑ": 2.0, "hole_masses_by_direction_mₑ": {"in the ab plane": 1.6, "along c": 3.5}, "hole_density_of_states_mass_mₑ": 3.8, "effective_density_of_valence_states_at_300_K_per_cm3": 1.8e+20, "valence_top_at": "zone-boundary point k = (0.5, 0.5, 0)", "distance_to_the_next_valence_band_eV": 0.0}, "ground_state": {"method": "r²SCAN+rVV10", "program": "dft", "energy_above_hull_meV_per_atom": 29, "magnetic_order": "none"}, "run_times": {"this_property": ["r²SCAN+rVV10 single point with band energies (8 atoms, 75 k-points, bands at 30 k-points): 56 s on 4 vCPUs (Intel Xeon).", "r²SCAN+rVV10 single point with band energies, 4 runs (8 atoms, 75 k-points): from 23 s (bands at 169 k-points) to 56 s (bands at 320 k-points) on 16 vCPUs (Intel Xeon), summing to 2.4 min.", "BoltzTraP2, band interpolation and Boltzmann transport (8 atoms, 5 bands, 418 irreducible k-points): 4 s on 4 vCPUs (AMD EPYC).", "Together these used 43 vCPU-minutes."]}}